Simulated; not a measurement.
{"material": "amorphous Ta₄₅Si₄₁Mg₁₄ oxynitride with 33% N", "family": "silicate, aluminate and oxynitride glasses", "design": {"Al": 0, "Mg": 14, "Sr": 0, "La": 0, "Y": 0, "Sc": 0, "Ta": 45, "Ti": 0, "nitrogen": 33}, "nominal_atomic_percent": {"Ta": 16.13, "Si": 14.7, "Mg": 5.02, "O": 42.98, "N": 21.17}, "method": "One small cell of this glass, which a learned potential quenched from the melt. r²SCAN in the DFT code relaxed the atoms without spin, in a cell whose volume the potential had set, and HSE06 was run on the result. A gap lies between a cell's highest filled and lowest empty levels at Γ, so tail and defect states count. The formation energy is from the elements' crystals and O₂ and N₂ molecules, with no correction. The quench is many orders of magnitude faster than any real melt's, and the glass has no hydrogen or pores, so a deposited film may be denser or lighter. This composition may crystallise, unmix or lose nitrogen when it is really melted.", "check_against_measurements": "None of these values has been checked against measurements.", "atoms_in_the_cell": {"Mg": 4, "N": 17, "O": 33, "Si": 11, "Ta": 13}, "shows_crystalline_order": false, "formation_energy_ev_per_atom": -2.224, "r2scan_gap_ev": 2.596, "hse06_gap_ev": 3.431, "relaxation": {"converged": true, "steps": 13, "energy_change_ev": -0.345, "largest_force_left_ev_per_angstrom": 0.031}, "structure_from_the_learned_potential": {"cubic_cell_side_angstrom": 10.225, "positions_angstrom": {"Mg": [[7.333, 4.23, 3.772], [9.401, 7.135, 7.057], [3.412, 8.187, 4.472], [9.244, 4.067, 6.248]], "N": [[6.923, 8.758, 4.55], [2.667, 9.97, 5.517], [4.206, 2.288, 0.915], [4.725, 7.069, 10.126], [3.993, 1.941, 5.175], [9.979, 2.141, 2.182], [4.874, 7.75, 2.945], [7.191, 4.577, 9.649], [4.28, 4.37, 9.626], [5.001, 9.512, 7.838], [5.056, 7.393, 5.702], [0.566, 4.926, 2.944], [1.919, 6.849, 4.112], [5.062, 9.904, 0.67], [10.001, 1.71, 6.952], [5.775, 0.867, 3.127], [2.342, 0.908, 7.949]], "O": [[6.842, 6.02, 4.026], [7.545, 7.59, 7.205], [3.578, 6.221, 7.672], [2.189, 6.235, 9.769], [7.67, 10.18, 7.71], [2.062, 3.131, 3.942], [9.316, 1.729, 9.76], [9.59, 7.721, 2.521], [8.375, 0.646, 3.879], [1.601, 1.494, 0.289], [1.721, 3.734, 8.797], [7.408, 9.189, 2.012], [9.94, 9.83, 0.821], [3.409, 4.738, 2.022], [8.324, 4.42, 2.04], [4.44, 2.264, 8.032], [9.43, 6.044, 5.364], [5.662, 4.931, 7.033], [5.936, 0.592, 5.864], [3.684, 5.097, 5.206], [9.949, 5.309, 7.718], [0.22, 8.806, 7.06], [5.896, 4.433, 1.759], [6.599, 1.787, 9.233], [0.021, 4.196, 0.459], [3.177, 0.46, 2.582], [7.723, 3.234, 7.357], [9.133, 3.203, 4.442], [7.315, 6.71, 1.199], [7.307, 8.769, 9.874], [0.59, 0.963, 4.567], [6.404, 3.028, 4.787], [9.74, 6.967, 9.964]], "Si": [[4.607, 0.875, 1.803], [3.749, 6.015, 9.293], [7.209, 5.081, 0.984], [5.991, 7.317, 4.178], [4.494, 3.952, 1.06], [5.609, 1.711, 4.668], [0.066, 1.213, 0.738], [9.528, 1.767, 3.831], [9.88, 3.86, 1.993], [4.517, 5.898, 6.383], [7.108, 9.982, 3.39]], "Ta": [[2.527, 1.28, 4.139], [8.864, 8.247, 0.825], [0.591, 5.343, 9.348], [6.066, 3.738, 8.472], [0.972, 0.199, 6.655], [3.979, 0.703, 6.844], [2.539, 4.971, 3.649], [0.081, 6.544, 3.812], [8.498, 1.64, 8.072], [6.451, 8.814, 6.471], [5.638, 7.985, 1.19], [6.129, 10.14, 9.276], [2.844, 2.378, 9.318]]}}, "structure_relaxed_by_dft": {"cubic_cell_side_angstrom": 10.225, "positions_angstrom": {"Mg": [[7.562, 4.363, 4.051], [9.407, 7.089, 6.932], [3.365, 8.161, 4.487], [9.484, 3.932, 6.332]], "N": [[6.913, 8.795, 4.526], [2.661, 9.987, 5.51], [4.187, 2.287, 0.889], [4.668, 7.044, 10.159], [4.0, 1.947, 5.12], [9.977, 2.129, 2.195], [4.828, 7.744, 2.936], [7.147, 4.583, 9.693], [4.233, 4.35, 9.614], [5.046, 9.564, 7.799], [5.061, 7.417, 5.694], [0.579, 4.919, 2.862], [1.861, 6.78, 4.22], [5.055, 9.913, 0.647], [10.04, 1.722, 6.96], [5.785, 0.898, 3.09], [2.358, 0.91, 7.938]], "O": [[6.86, 6.077, 3.975], [7.578, 7.594, 7.108], [3.565, 6.227, 7.649], [2.162, 6.201, 9.772], [7.689, 10.186, 7.642], [1.948, 3.172, 4.125], [9.244, 1.653, 9.788], [9.551, 7.746, 2.556], [8.354, 0.666, 3.857], [1.575, 1.508, 0.275], [1.698, 3.721, 8.839], [7.393, 9.202, 1.982], [9.941, 9.818, 0.846], [3.363, 4.678, 2.067], [8.287, 4.421, 2.112], [4.432, 2.304, 7.994], [9.377, 5.868, 5.29], [5.685, 4.96, 7.087], [5.949, 0.677, 5.827], [3.792, 5.104, 5.173], [10.069, 5.348, 7.704], [0.222, 8.811, 7.022], [5.822, 4.484, 1.757], [6.601, 1.766, 9.206], [10.113, 4.118, 0.407], [3.193, 0.511, 2.611], [7.774, 3.217, 7.35], [9.184, 3.149, 4.521], [7.285, 6.725, 1.21], [7.355, 8.773, 9.822], [0.572, 0.902, 4.576], [6.374, 3.119, 4.677], [9.739, 6.936, 10.044]], "Si": [[4.62, 0.883, 1.785], [3.722, 5.996, 9.268], [7.16, 5.084, 1.058], [5.979, 7.35, 4.165], [4.46, 3.951, 1.055], [5.632, 1.77, 4.606], [0.058, 1.204, 0.73], [9.542, 1.738, 3.841], [9.836, 3.842, 1.973], [4.563, 5.92, 6.394], [7.098, 10.005, 3.352]], "Ta": [[2.521, 1.31, 4.148], [8.838, 8.257, 0.876], [0.553, 5.354, 9.402], [6.118, 3.714, 8.47], [1.002, 0.193, 6.66], [4.01, 0.753, 6.804], [2.55, 4.921, 3.718], [0.063, 6.488, 3.771], [8.527, 1.604, 8.039], [6.493, 8.858, 6.443], [5.6, 7.961, 1.197], [6.14, 10.141, 9.273], [2.865, 2.394, 9.328]]}}, "run_times": ["a learned potential's quench at 7 K/ps in LAMMPS, 4 melts to a run, 4 runs (402 atoms): 2,648 to 3,746 s each on 4 vCPUs (AMD EPYC, Intel Xeon).", "a learned potential's quench of 6 small cells in LAMMPS (81 atoms): 254 s on 4 vCPUs (AMD EPYC).", "r²SCAN relaxation, 6 runs (78 to 81 atoms): 44 to 176 s each on 16 vCPUs (AMD EPYC, Intel Xeon).", "r²SCAN single point, 6 runs (78 to 81 atoms): 6 to 12 s each on 16 vCPUs (AMD EPYC, Intel Xeon).", "HSE06 single point, 6 runs (78 to 81 atoms): 12 to 34 s each on 16 vCPUs (AMD EPYC, Intel Xeon)."]}